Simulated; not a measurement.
{"formula": "FrFe2S3", "space_group": "Cmcm", "property": "magnetic ground state among collinear orders", "method": {"name": "r²SCAN+rVV10", "program": "dft", "known_error": "On insulators without a U in our tests, it told rightly whether a magnet has a net moment or is an antiferromagnet in 124 of 135, missed measured ordered moments by 0.4 μB on average, and gave an order to 9 of 22 that really have none."}, "notes": ["The moments are spins alone, and a site's is that within a sphere whose radius is about 0.4 of its atom's shortest bond.", "The values with spin–orbit coupling rest on a further run, with no atom moved and the spins started along c. All the others leave it out.", "Nearly all the compounds of Fr from which the hull is built are copies of like elements' compounds, so a missing competing phase is likelier than usual.", "Without a U, the gap in r²SCAN+rVV10 of a compound with moments on an open d shell can be several times too narrow."], "caution": "Some of these results are doubtful; see the notes after them.", "values": {"magnetic_order": "antiferromagnetic", "kind_of_order_is_decided_in_this_method": true, "net_moment_μB_per_formula_unit": 0.0, "site_moments_μB": {"Fe": [3.09, -3.09]}, "with_spin_orbit": {"sizes_of_spin_moments_μB": {"Fe": 3.09}}, "without_it_on_the_same_k_points": {"sizes_of_spin_moments_μB": {"Fe": 3.09}}, "list_of_orders": [{"order": "the ground state's order (spins opposed in none of the Fe–Fe pairs at 2.66 Å, all at 2.76 Å and half at 6.21 Å)", "energy_meV_per_magnetic_atom": -572}, {"order": "spins opposed in none of the Fe–Fe pairs at 2.66 Å, all at 2.76 Å and none at 6.21 Å", "energy_meV_per_magnetic_atom": -571}, {"order": "spins opposed in all of the Fe–Fe pairs at 2.66 Å, all at 2.76 Å and all at 6.21 Å", "energy_meV_per_magnetic_atom": -370}, {"order": "spins opposed in all of the Fe–Fe pairs at 2.66 Å, all at 2.76 Å and none at 6.21 Å", "energy_meV_per_magnetic_atom": -369}, {"order": "parallel spins", "energy_meV_per_magnetic_atom": 0}]}, "structure": {"cell": {"a": 9.602, "b": 11.645, "c": 5.515}, "sites": [["Fr", "4c", 0, 0.1645, 0.25], ["Fe", "8e", 0.3617, 0, 0], ["S", "4c", 0, 0.6122, 0.25], ["S", "8g", 0.2373, 0.8934, 0.25]], "relaxed_in": "r²SCAN+rVV10", "starting_structure": "a guess, made by putting other elements into another crystal's structure, with its cell estimated from like compounds, by learned potentials and a fit to DFT's volumes"}, "ground_state": {"method": "r²SCAN+rVV10", "program": "dft", "energy_above_hull_meV_per_atom": 0}, "notes_on_the_results": {"notes": ["By their coarse meshes of k-points, the list's energies can be several meV off.", "Spins are parallel out to 2.66 Å, and opposed in all of the Fe–Fe pairs at 2.76 Å and in all at 3.83 Å.", "This is the lowest state found from 27 collinear starts. The list's distances and energies, per Fe, are from rougher runs with fewer k-points, on one structure close to the final one. With the two compared states relaxed and with the full k-points, this state lies 506 meV per Fe below parallel spins. The list leaves out further states, from −147 up. In the list, the states at −370, −369 and 0 are metals."]}}